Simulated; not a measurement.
{"formula": "K2BaCaSb2", "space_group": "Pmc2_1", "property": "Bader charges", "method": {"name": "r²SCAN+rVV10, with Bader's analysis of the density", "program": "our DFT code", "known_error": "In our tests on over 100 crystals, our DFT code's and VASP's mean charges of an element differed by 0.01 e in the median, and by about 0.3 e at most, in perchlorates, where our DFT code's match a calculation with all the electrons."}, "notes": ["A Bader charge is not an oxidation state: in a salt it's usually smaller, and in an alloy it also counts how the atoms share the space.", "Our own script averages the atoms' charges, and gives any maximum of the density on a bond between two like atoms of a non-metal or metalloid to those atoms.", "The values leave out spin–orbit coupling.", "The remaining notes are on the crystal's structure and ground state.", "The gap in r²SCAN+rVV10 is typically 20 to 30% too narrow, by our tests.", "With spin–orbit coupling a gap in r²SCAN+rVV10 is usually too narrow, so it needn't be nearer the real one than the gap without."], "values": {"mean_charges_e": {"K": 0.73, "Ba": 1.26, "Ca": 1.36, "Sb": -2.04}, "mean_basin_volumes_Å3": {"K": 25.4, "Ba": 31.9, "Ca": 17.2, "Sb": 65.3}}, "structure": {"cell": {"a": 5.302, "b": 10.069, "c": 8.64}, "sites": [["K", "2a", 0, 0.1587, 0], ["K", "2b", 0.5, 0.0799, 0.3129], ["Ba", "2a", 0, 0.4434, 0.343], ["Ca", "2b", 0.5, 0.3155, 0.6909], ["Sb", "2a", 0, 0.1758, 0.5961], ["Sb", "2b", 0.5, 0.3864, 0.0562]], "relaxed_in": "r²SCAN+rVV10", "starting_structure": "a guess, made by putting other elements into another crystal's structure, and relaxing or resizing it with learned potentials"}, "ground_state": {"method": "r²SCAN+rVV10", "program": "our DFT code", "energy_above_hull_meV_per_atom": 0, "magnetic_order": "none"}, "run_times": {"this_property": ["Our DFT code, r²SCAN+rVV10 single point with Bader charges (12 atoms, 90 k-points): 89 s on 4 vCPUs (Intel Xeon)."]}}